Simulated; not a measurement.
{"film": "amorphous In–Sn oxide (In:Sn = 5:1)", "defect": "an oxygen vacancy", "series": "Oxygen vacancies in amorphous In–Sn oxide (In:Sn = 5:1), from site to site", "method": "Plane-wave PAW DFT in our DFT code, at the one k-point (¼, ¼, ¼) and at the film's own fixed lattice. r²SCAN found the structures, with the middle of a smooth cutoff at 330 eV in the searches and then at 540 eV. HSE06, DD-PBE0 and HISS are single points at those structures, at 510 eV. DD-PBE0 has 1/ε∞ = 0.242 of exact exchange, by the film's calculated ε∞, and HISS is a double range-separated hybrid. An even number of electrons was relaxed without spin, and then tested for a lower magnetic state in r²SCAN, but in the hybrids only at saddles with a narrow gap. \"HSE06, relaxed\" is no single point, but has each structure converged again in HSE06. At each charge DFT relaxed starting structures about the site, and for a full shell that stayed there a learned potential proposed more. The lowest form at the site was taken, which needn't be the lowest in the cell. Where hops were searched, it then settled, step by step, into any lower minimum that it reaches with its electrons kept, either over less than 0.2 eV or, if that minimum is no hop away, by a way no higher than its lowest hop. Values are for the settled form unless they say otherwise. A vacancy lies at that O site of the perfect film which is left over when all O are matched to those by the least movement, so it can move while trapped electrons stay on some of the same metals. An ionised one often settles at another site, and its main level then includes that move. Annealing, which wasn't done, would let an ionised one find lower sites and the glass close up further about it, and so raise its levels. Where no other start held two electrons, some moved metals or an O by 1 to 3 Å to make room for them, and how fast such a form arises is unknown. A hop moves an O or H by over 1.5 Å to another site, or changes what an H is bonded to. It keeps any trapped electrons at every minimum and saddle on its way, and in r²SCAN has a barrier back of at least 0.15 eV. Its barrier is r²SCAN's highest saddle over the start, with no zero-point energy or correction for images. Where it has several, those within 0.1 eV of that one were tested too, and some lower ones, as where its prefactor is large. Its rate adds the waiting time over any of them that lengthens the wait by a quarter or more in some method. An untested one may still be the slowest. A rate is along that one way, and counts no time in any minimum but the start. A hop's end may fall further. A single hop may be undone, so these aren't the activation energies of diffusion. Climbing-image nudged elastic bands (NEBs) ran towards the likeliest neighbouring minima. A saddle was sought at each hump, and any that converged was relaxed down both sides, until saddles, or NEBs with no hump, joined the two ends, or a few rounds had run. The lowest hops found are given, with each sort of end in turn. Rates are from harmonic transition-state theory with quantum modes and no thermal expansion, times Skodje and Truhlar's tunnelling factor for a parabolic barrier. A prefactor is one saddle's rate divided by exp(−barrier/kT), so it includes the zero-point energy, which the barrier leaves out. Every method's rate has r²SCAN's prefactor, in which any other mode within 15 cm⁻¹ of zero counts as 15. The modes are the whole cell's, at the lower cutoff. Structures and charges are r²SCAN's. A metal counts as bonded to O and to H within 2.65 and 2.45 Å for In and 2.6 and 2.35 Å for Sn. A bond to O is broken or made if it passes that by 0.15 Å on both sides. Coordinates are in Å from the O, the vacant site, the H or the middle of two H.", "film's_making": "The film is modelled by 6 cubic and periodic cells of 155 atoms, with no surface and no hydrogen of their own. They're fully oxidised (In at +3, Sn at +4), so no cation dopes them, and they have no carriers. A learned potential cooled each from a melt, at 30 K/ps from 1,900 to 700 K, at no pressure. Its cations began mixed at random, and cells so small can't show whether they would separate. 3 more of this film's cells were dropped for beginning to crystallise. r²SCAN relaxed the cells to zero pressure, though a cube keeps a shear stress, mostly of 1 to 2 GPa, and aged them: it put a vacancy (neutral, and +2) or a proton at each O, or a hydride beside each metal atom, relaxed, undid that and relaxed again, and kept forms that were over 0.04 eV lower with no O–O or metal–metal bond. A wider search can still find lower ones. A sputtered or ALD film isn't made so, and its structure may differ.", "known_errors": "A random sample of defects was repeated, across some tens of amorphous oxides of In or Sn with various other cations. At the same structures, 55 r²SCAN barriers differed in VASP by 0.04 eV (root mean square; 5% of their mean). Against the RPA at the same structures, 227 barriers differed by 14% of their mean in r²SCAN, 8% in HSE06, 7% in DD-PBE0 and 18% in HISS (root mean squares). On average r²SCAN's were 7% lower, and HISS's 7% higher. The following tests are of the same methods in amorphous In–Ga–Zn oxides, and not in this film. At 34 sites r²SCAN's search was repeated with twice the effort and another seed. Of their 50 lowest barriers, 37 stayed within 0.05 eV. The rest moved by a median of 24%, and three several-fold, mostly as the defect began in another form. At the full cutoff and with opposite finite differences, 12 hops' r²SCAN prefactors moved by 0.08 of a decade (root mean square; 20%), but the harmonic approximation itself wasn't tested. Converged again in cells eight times as large, in r²SCAN at the lower cutoff, 61 barriers moved by 0.10 eV (root mean square; 12% of their mean), and most where the defect rearranges the film widely. Nine more had saddles whose filled level lay over r²SCAN's conduction edge or within 0.3 eV of it, and at least four of those ionised. Even with their electrons kept at the defect, the nine fell by 25% on average (17% in HSE06 at those structures), and two by over 75%. ", "lab_check": "Nothing that this method gives for defects in this film has been checked against measurements. Against six measured amorphous oxides with Sn or Mg, HSE06's gaps were on average 31% too narrow, and HISS's and DD-PBE0's 12 and 15% off (root mean squares). What follows is of the same method in oxides of In, Ga and Zn alone. We found no measured barrier or rate that is known to be this defect's, so these values are unchecked. Models of films' anneals and transistors' drift that were built on like calculations have missed their tests against measurements.", "cell": {"atoms": "In50 Sn10 O95", "side_Å": 12.59, "film's_density_g/cm³": 6.92}, "site": "cell 2, site 140 (In3), an O that was chosen at random, apart from its cell's others", "charges": [{"charge": "+2", "start": {"vacant_O_site_in_the_perfect_film,_which_isn't_the_chosen_one": {"its_metals_(and_how_many_O_each_has)": "In at 2.05 Å (6 O), In at 2.11 Å (5 O), In at 2.12 Å (5 O), In at 2.20 Å (6 O)", "Bader_charge_e": -1.27, "electron's_potential_energy_over_the_mean_at_O_eV": 0.46}}, "search": "19 relaxations at neighbouring places, 23 NEBs and 16 saddles", "hops": [{"hop": "the vacancy moves", "saddles_on_the_way": 1, "at_the_highest": "a rearrangement on the way", "film's_change": {"furthest_move": "O by 1.68 Å", "move_over_0.5_Å": "7 O and 3 In", "bonds_broken": "5 In–O", "bonds_made": "6 In–O"}, "saddle": {"its_unstable_mode_moves_most": "In", "moving_O's_metals": "In at 2.11 Å (6 O), In at 2.15 Å (5 O), In at 2.19 Å (5 O), In at 2.43 Å (6 O)", "atoms_within_3.5_Å_of_the_moving_O_xyz": "O 0.00 0.00 0.00; In 0.14 -1.00 -1.86; In -1.54 -1.23 0.85; In 1.28 1.74 -0.39; In 1.55 -1.15 1.48; O -1.59 1.43 1.42; O 2.48 0.68 0.92; O -1.85 -1.62 -1.21; O 1.55 -2.23 -0.40; O 1.70 0.57 -2.17; O -0.28 -1.69 2.46; In -2.17 2.52 -0.24", "imaginary_wavenumber_cm⁻¹": 63}, "end": {"metals_about_the_emptied_site": "In4"}, "end_over_the_start_eV": {"r²SCAN": 0.2, "HSE06": 0.36, "DD-PBE0": 0.35, "HISS": 0.56, "HSE06, relaxed": 0.36}, "barrier_eV": {"r²SCAN": 0.72, "HSE06": 0.78, "DD-PBE0": 0.77, "HISS": 0.92, "HSE06, relaxed": 0.77}, "barrier's_range_across_methods": {"eV": 0.2, "percent_of_their_mean": 25}, "zero-point_change_eV": -0.04, "rates": {"100 °C": {"prefactor_THz": 59.0, "log10_of_the_rate_per_second": {"r²SCAN": 4.1, "HSE06": 3.3, "DD-PBE0": 3.4, "HISS": 1.4, "HSE06, relaxed": 3.3}, "range_in_decades": 2.7}, "250 °C": {"prefactor_THz": 54.0, "log10_of_the_rate_per_second": {"r²SCAN": 6.8, "HSE06": 6.3, "DD-PBE0": 6.3, "HISS": 4.9, "HSE06, relaxed": 6.3}, "range_in_decades": 1.9}, "400 °C": {"prefactor_THz": 52.0, "log10_of_the_rate_per_second": {"r²SCAN": 8.3, "HSE06": 7.9, "DD-PBE0": 8.0, "HISS": 6.8, "HSE06, relaxed": 7.9}, "range_in_decades": 1.5}}}, {"hop": "the vacancy moves", "saddles_on_the_way": 2, "film's_change": {"furthest_move": "O by 2.44 Å", "move_over_0.5_Å": "6 O", "bonds_broken": "8 In–O", "bonds_made": "9 In–O"}, "saddle": {"its_unstable_mode_moves_most": "O", "moving_O's_metals": "In at 1.97 Å (5 O), In at 2.12 Å (6 O), In at 2.16 Å (5 O)", "atoms_within_3.5_Å_of_the_moving_O_xyz": "O 0.00 0.00 0.00; In -1.78 -0.77 0.34; In 1.78 -1.14 0.18; In 0.97 1.91 0.27; O 2.30 0.70 -0.80; O -0.99 2.68 0.01; O 1.93 0.05 2.19; O -1.13 -1.79 2.22; O 0.60 -2.96 0.61; O -2.51 -0.91 -1.74; In 0.00 -0.35 3.19; O -2.97 0.24 1.75", "imaginary_wavenumber_cm⁻¹": 49}, "end": {"metals_about_the_emptied_site": "In3"}, "end_over_the_start_eV": {"r²SCAN": 0.93, "HSE06": 0.86, "DD-PBE0": 0.87, "HISS": 0.83, "HSE06, relaxed": 0.84}, "barrier_eV": {"r²SCAN": 1.17, "HSE06": 1.07, "DD-PBE0": 1.07, "HISS": 1.03}, "barrier's_range_across_methods": {"eV": 0.13, "percent_of_their_mean": 12}, "zero-point_change_eV": 0.01, "rates": {"100 °C": {"prefactor_THz": 12.0, "log10_of_the_rate_per_second": {"r²SCAN": -2.7, "HSE06": -1.4, "DD-PBE0": -1.4, "HISS": -0.9}, "range_in_decades": 1.8}, "250 °C": {"prefactor_THz": 13.0, "log10_of_the_rate_per_second": {"r²SCAN": 1.9, "HSE06": 2.8, "DD-PBE0": 2.8, "HISS": 3.2}, "range_in_decades": 1.3}, "400 °C": {"prefactor_THz": 14.0, "log10_of_the_rate_per_second": {"r²SCAN": 4.4, "HSE06": 5.1, "DD-PBE0": 5.1, "HISS": 5.4}, "range_in_decades": 1.0}}, "notes": ["At the saddle, a run in relaxed HSE06 failed."]}, {"hop": "the vacancy moves", "saddles_on_the_way": 1, "film's_change": {"furthest_move": "O by 2.45 Å", "move_over_0.5_Å": "3 O", "bonds_broken": "3 In–O", "bonds_made": "4 In–O"}, "saddle": {"its_unstable_mode_moves_most": "O", "moving_O's_metals": "In at 2.01 Å (4 O), In at 2.05 Å (5 O), In at 2.13 Å (6 O)", "atoms_within_3.5_Å_of_the_moving_O_xyz": "O 0.00 0.00 0.00; In -1.80 0.44 -0.79; In 1.91 -0.10 -0.75; In -0.16 0.41 2.08; O -1.20 -1.43 1.82; O 2.16 1.14 1.19; O -1.09 1.33 -2.42; O 1.77 1.66 -1.80; O 2.63 -1.57 0.57; In 1.04 3.02 -0.51; O -0.66 2.44 2.06; O -2.97 1.16 0.78; O -3.06 -1.25 -0.62; O 1.88 -1.50 -2.41; In -1.35 -3.13 0.75", "imaginary_wavenumber_cm⁻¹": 66}, "end": {"metals_about_the_emptied_site": "In4"}, "end_over_the_start_eV": {"r²SCAN": 0.71, "HSE06": 0.66, "DD-PBE0": 0.66, "HISS": 0.6}, "barrier_eV": {"r²SCAN": 1.22, "HSE06": 1.16, "DD-PBE0": 1.16, "HISS": 1.12}, "barrier's_range_across_methods": {"eV": 0.1, "percent_of_their_mean": 9}, "zero-point_change_eV": 0.0, "rates": {"100 °C": {"prefactor_THz": 12.0, "log10_of_the_rate_per_second": {"r²SCAN": -3.4, "HSE06": -2.5, "DD-PBE0": -2.6, "HISS": -2.0}, "range_in_decades": 1.4}, "250 °C": {"prefactor_THz": 14.0, "log10_of_the_rate_per_second": {"r²SCAN": 1.3, "HSE06": 2.0, "DD-PBE0": 2.0, "HISS": 2.3}, "range_in_decades": 1.0}, "400 °C": {"prefactor_THz": 14.0, "log10_of_the_rate_per_second": {"r²SCAN": 4.0, "HSE06": 4.5, "DD-PBE0": 4.5, "HISS": 4.8}, "range_in_decades": 0.8}}, "notes": ["At the saddle, a run in relaxed HSE06 failed.", "At the end, relaxing in HSE06 led to another structure, with a move of 0.5 Å, so that has no value."]}]}], "note_on_the_runs": "A run of rough relaxations has up to four, with the time of all and the steps of the longest.", "run_times": ["rough r²SCAN relaxations of a search, in our DFT code, 6 runs (154 atoms): 377 to 1,000 s each on 4 vCPUs (AMD EPYC, AMD EPYC 9755, Intel Xeon).", "rough r²SCAN bands, with their saddles and descents, in our DFT code, 23 runs (154 atoms): 232 to 2,951 s each on 4 vCPUs (AMD EPYC, AMD EPYC 9755, Intel Xeon).", "r²SCAN saddle search and single point, in our DFT code, 3 runs (154 atoms): 413 to 443 s each on 8 vCPUs (Intel Xeon).", "single points in HSE06, DD-PBE0, HISS, with the search for lower states, in our DFT code, 6 runs (154 atoms): 790 to 1,574 s each on 16 vCPUs (AMD EPYC 9755, Intel Xeon).", "HSE06 saddle search and single point, in our DFT code (154 atoms): 1,571 s on 16 vCPUs (AMD EPYC 9755).", "r²SCAN relaxation and single point, in our DFT code, 3 runs (154 atoms): 200 to 202 s each on 8 vCPUs (AMD EPYC).", "HSE06 relaxation and single point, in our DFT code, 3 runs (154 atoms): 501 to 1,044 s each on 16 vCPUs (AMD EPYC, Intel Xeon).", "the whole cell's rough r²SCAN force constants, by finite differences, in our DFT code, 4 runs (154 atoms): 5,248 to 7,082 s each on 16 vCPUs (Intel Xeon)."]}